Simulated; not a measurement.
{"material": "Pnma Ni₂Si(101) on P6₃mc InN(10-10)", "family": "metals on semiconductors and insulators", "design": {"substrate": "InN", "film": "Ni2Si", "fit": 1}, "method": "One abrupt interface between two stoichiometric slabs in vacuum, at 0 K, with the film strained to the substrate. Indices are on the axes of each space group's standard setting. Each crystal was relaxed beforehand in r²SCAN+rVV10 in VASP. The learned potential PET-MAD ranked its faces and endings, and with D3 chose the arrangement, and but for magnetic metals and some other magnets set the film's thinning and inner displacements and each slab's far face, which DFT holds as they are. r²SCAN+rVV10 in our DFT code (PAW, 480 eV, dipole correction) relaxed up to 6 Å on each side of the interface, and the same atoms of each slab alone, for up to three pairs of endings. The values are those of the pair with the highest work of separation less the cost of its two cuts, which is the potential's less what the bare slabs gain in DFT. Band edges are those of the unstrained bulk crystals in HSE06, plus any spin–orbit shift from r²SCAN in VASP, lined up by the atoms' potentials in each slab's middle, and followed to the interface along any field there.", "check_against_measurements": {"summary": "The barriers were compared with published measurements on 249 pairs, whatever face was measured and with a pair's two barriers related by its measured gap, and were 0.45 eV off for electrons and 0.53 for holes (root mean square), with the largest misses on wide gaps. Their differences between two substrates under one metal beat predicting none, though for electrons only narrowly without the gaps of over 5 eV, but those between two metals on one substrate didn't: they were 0.44 eV off against 0.38, though 70% of those measured at 0.2 eV or more had the right sign. The works were compared with those of 62 pairs, mostly from liquid drops on ceramics or glass and then raised by 28% (the median by which the solid metals' calculated surface energies exceed their liquids' measured surface tensions), and were 0.76 J/m² too high on average, most of all on nitrides, SiC and diamond, and their differences were worse than predicting none (1.04 against 0.54 J/m²). The dipole is unchecked. Where two metals' barriers were calculated to differ by 0.65 eV or more, the measured difference was typically a third of that, so a ranking of metals is the calculation's, and may not hold in real contacts. The 25 electron barriers that were calculated at 0.6 eV or less, with 1.5 eV or more for holes, were 0.5 eV too low on average. About a fifth of the library was added after this comparison: most of its magnets, ordered alloys and semimetals, every crystal of over 24 atoms, and those with Pr, Nd or a noble gas. Eleven electron barriers with those metals, seven of them Cr's, were then 0.77 eV off, or 0.43 without Cr on BN, which was 2.2 eV too low. Three more were stopped unfinished.", "properties": {"electron barrier": {"bar": "missed, with an error in a change of substrate of 0.63 eV, against a bar of 0.40 and 1.31 for predicting no change", "least_change_taken_as_resolved": "0.65 eV"}, "hole barrier": {"bar": "missed, with an error in a change of substrate of 0.80 eV, against a bar of 0.40 and 1.71 for predicting no change", "least_change_taken_as_resolved": "0.8 eV"}}, "failed": {"a barrier's change between two metals on one substrate": "an error of 0.44 eV, against a bar of 0.40 and 0.38 for predicting no change", "work of separation": "an error in a change of 1.04 J/m², against a bar of 0.45 and 0.54 for predicting no change"}}, "known_limit": "Against measurements of liquid metals on crystals with a gap, this method's works of separation did worse than predicting no change. They are those of ideal, clean faces, and can be many times the measured ones, above all on diamond, SiC and nitrides.", "warnings": ["Nothing tests whether the two crystals would react, or whether this interface could be grown. Other faces, endings or oxygen contents can give very different values."], "caution": "Some of these results are doubtful; see the notes after them.", "substrate": {"formula": "InN", "space_group": "P6_3mc", "lattice_lengths_A": [3.54, 3.54, 5.723], "face": "(10-10)", "cells_in_the_ending": 1, "outer_planes_before_relaxing": "InN, InN at 1.0 Å", "hse06_gap_eV": 0.68, "r2scan_rvv10_gap_without_spin_orbit_coupling_eV": 0.04, "spin_orbit_coupling_included": true, "bare_ionisation_energy_eV": 5.89, "bare_electron_affinity_eV": 5.21}, "film": {"formula": "Ni2Si", "space_group": "Pnma", "lattice_lengths_A": [4.913, 3.698, 6.996], "face": "(101)", "cells_in_the_ending": 1, "outer_planes_before_relaxing": "NiSi, Ni₂ at 0.5 Å, NiSi at 1.0 Å, NiSi at 2.1 Å", "note": "The lattice lengths are the unstrained crystal's, and the bare levels the strained film's.", "bare_work_function_eV": 4.99}, "fit": "2 cells of Ni₂Si(101) on 3 of InN(10-10), with [010] along [1-210], in 60.8 Å² and 168 atoms; the film is strained by +0.4% and −4.3% in the plane and +2.7% along its normal", "values": {"electron_barrier_eV": -0.69, "hole_barrier_eV": 1.37, "work_of_separation_J_per_m2": 2.6, "shortest_distance_across_A": 1.74, "interface_dipole_eV": 0.47}, "standard_errors": {"work_of_separation_J_per_m2": 0.08, "electron_barrier_eV": 0.69, "hole_barrier_eV": 0.69, "interface_dipole_eV": 0.69}, "definitions": {"electron_barrier_eV": "The substrate's conduction edge less the Fermi level.", "hole_barrier_eV": "The Fermi level less the substrate's valence edge.", "work_of_separation_J_per_m2": "The energy to part the interface into two relaxed slabs, with the film still strained.", "shortest_distance_across_A": "The shortest distance between an atom of the substrate and one of the film.", "interface_dipole_eV": "How far joining raises the film's levels against the substrate's, from where a common vacuum level puts them.", "standard_errors": "Rough allowances for tied endings, a field in a slab, charge in r²SCAN's bands or a semimetal's gap on the k-mesh. They aren't statistical, and leave out the method's own error."}, "search": ["the learned potential PET-MAD, with D3's dispersion, relaxed 48 placings of 3 pairs of endings, and has a work of separation of 2.57 J/m² for this one", "InN ends, before relaxing and in one cell of its face, in InN, InN at 1.0 Å", "Ni₂Si ends, before relaxing and in one cell of its face, in NiSi, Ni₂ at 0.5 Å, NiSi at 1.0 Å, NiSi at 2.1 Å"], "other_endings": ["in the same DFT with Ni₂Si ending in NiSi, Ni₂Si at 0.7 Å, Ni at 1.2 Å, NiSi at 2.2 Å, which ranks 0.03 J/m² behind: electron barrier −0.65 eV, hole barrier 1.33 eV, dipole +0.44 eV and work of separation 2.45 J/m² (its joined cell's furthest atom, of Si, moved 1.15 Å; less sure, for charge in r²SCAN's own bands and a negative barrier)", "in the same DFT with Ni₂Si ending in Ni₂Si, NiSi at 0.8 Å, NiSi at 1.8 Å, Ni₂Si at 2.4 Å, which ranks 0.11 J/m² behind: electron barrier −0.62 eV, hole barrier 1.30 eV, dipole +0.29 eV and work of separation 2.64 J/m² (its joined cell's furthest atom, of Si, moved 1.30 Å; less sure, for charge in r²SCAN's own bands, a negative barrier and a rearranged joined cell)", "another pair of endings ties with the first, in this ranking or in the potential's alone, so its values could have come first"], "bonding": "shortest distance across 1.74 Å (Si–N, the film's atom first); contacts within 1.17 times their covalent radii and 0.7 Å of both atoms' shortest: Si–N 3.3 per nm² at 1.74–1.75 Å, Ni–N 3.3 per nm² at 2.02–2.14 Å, Ni–In 13.2 per nm² at 2.53–3.00 Å, Si–In 1.6 per nm² at 2.86 Å", "structure": {"cell_A": [[3.54, 0.0, 0.0], [0.0, 17.169, 0.0], [0.0, 0.0, 50.4]], "symbols": "In N In N In N In N In N In N In N In N In N In N In N In N In N In N In N In N In N In N In N In N In N In N In N In N In N In N In N In N In N In N In N In N In N In N In N In N In N In N In N In N In N In N In N In N In N In N In N In N Ni Si Ni Ni Ni Si Si Ni Ni Ni Si Ni Ni Si Ni Ni Ni Si Si Ni Ni Ni Si Ni Ni Si Ni Ni Ni Si Si Ni Ni Ni Si Ni Ni Si Ni Ni Ni Si Si Ni Ni Ni Si Ni Ni Si Ni Ni Ni Si Si Ni Ni Ni Si Ni Ni Si Ni Ni Ni Si Si Ni Ni Ni Si Ni", "substrate_atoms": 96, "positions_from_the_learned_potential_A": [[1.77, 17.0, 7.78], [1.77, 3.54, 7.49], [3.54, 2.88, 8.42], [3.54, 0.72, 8.51], [3.54, 17.16, 10.61], [3.54, 3.56, 10.54], [1.77, 2.89, 11.56], [1.77, 0.71, 11.57], [1.77, 0.01, 13.61], [1.77, 3.57, 13.61], [0.0, 2.87, 14.63], [0.0, 0.7, 14.63], [3.54, 0.01, 16.68], [3.54, 3.57, 16.68], [1.77, 2.87, 17.7], [1.77, 0.7, 17.7], [1.77, 0.01, 19.74], [1.77, 3.57, 19.74], [0.0, 2.87, 20.77], [0.0, 0.7, 20.77], [3.54, 0.01, 22.81], [3.54, 3.57, 22.81], [1.77, 2.87, 23.83], [1.77, 0.7, 23.83], [1.76, 0.01, 25.84], [1.74, 3.57, 25.89], [3.51, 2.88, 26.89], [3.52, 0.7, 26.86], [3.49, 17.03, 28.8], [3.47, 3.58, 28.95], [1.7, 2.87, 30.02], [1.72, 0.53, 29.82], [1.77, 5.55, 7.78], [1.77, 9.26, 7.49], [3.54, 8.6, 8.42], [3.54, 6.45, 8.51], [3.54, 5.71, 10.61], [3.54, 9.28, 10.54], [1.77, 8.61, 11.56], [1.77, 6.44, 11.57], [1.77, 5.73, 13.61], [1.77, 9.29, 13.61], [0.0, 8.6, 14.63], [0.0, 6.43, 14.63], [3.54, 5.73, 16.68], [3.54, 9.29, 16.68], [1.77, 8.6, 17.7], [1.77, 6.43, 17.7], [1.77, 5.73, 19.74], [1.77, 9.29, 19.74], [0.0, 8.6, 20.77], [0.0, 6.43, 20.77], [3.54, 5.73, 22.81], [3.54, 9.29, 22.81], [1.77, 8.6, 23.83], [1.77, 6.43, 23.83], [1.75, 5.74, 25.87], [1.79, 9.29, 25.87], [0.02, 8.59, 26.87], [3.52, 6.42, 26.92], [3.47, 5.78, 28.98], [0.04, 9.42, 28.84], [1.81, 8.97, 29.94], [1.69, 6.63, 29.9], [1.77, 11.27, 7.78], [1.77, 14.98, 7.49], [3.54, 14.33, 8.42], [3.54, 12.17, 8.51], [3.54, 11.44, 10.61], [3.54, 15.0, 10.54], [1.77, 14.33, 11.56], [1.77, 12.16, 11.57], [1.77, 11.46, 13.61], [1.77, 15.01, 13.61], [0.0, 14.32, 14.63], [0.0, 12.15, 14.63], [3.54, 11.46, 16.68], [3.54, 15.01, 16.68], [1.77, 14.32, 17.7], [1.77, 12.15, 17.7], [1.77, 11.46, 19.74], [1.77, 15.01, 19.74], [0.0, 14.32, 20.77], [0.0, 12.15, 20.77], [3.54, 11.46, 22.81], [3.54, 15.01, 22.81], [1.77, 14.32, 23.83], [1.77, 12.15, 23.83], [1.8, 11.45, 25.87], [1.79, 15.01, 25.89], [0.02, 14.29, 26.88], [0.04, 12.15, 26.92], [0.09, 11.57, 28.98], [0.03, 14.86, 28.97], [1.8, 14.34, 30.14], [1.89, 12.02, 30.26], [1.6, 14.7, 42.91], [3.37, 10.85, 42.71], [1.6, 9.59, 42.51], [3.37, 16.35, 42.61], [1.6, 12.14, 42.22], [3.37, 13.69, 42.1], [1.6, 16.26, 41.22], [3.37, 9.37, 40.76], [1.6, 13.96, 40.47], [3.37, 12.08, 40.42], [1.6, 10.69, 40.28], [3.37, 15.63, 39.87], [1.6, 8.69, 39.08], [3.37, 13.64, 38.75], [1.6, 12.25, 38.56], [3.37, 10.37, 38.49], [1.6, 14.91, 38.08], [3.37, 8.07, 37.83], [1.6, 10.54, 36.97], [3.36, 12.21, 36.77], [1.6, 8.27, 36.34], [3.36, 14.83, 36.34], [1.59, 13.44, 36.07], [3.36, 9.92, 35.64], [1.57, 11.5, 34.82], [3.38, 7.89, 34.55], [1.57, 15.07, 34.48], [3.32, 13.17, 34.33], [1.6, 9.21, 33.88], [3.36, 10.78, 33.39], [1.49, 13.54, 32.88], [3.23, 15.17, 32.45], [1.58, 10.82, 31.88], [3.39, 8.64, 32.21], [1.67, 17.11, 31.45], [3.22, 12.6, 31.87], [1.6, 6.11, 42.91], [3.37, 2.27, 42.71], [1.6, 1.0, 42.51], [3.37, 7.76, 42.61], [1.6, 3.56, 42.22], [3.37, 5.11, 42.1], [1.6, 7.67, 41.22], [3.37, 0.78, 40.76], [1.6, 5.38, 40.47], [3.37, 3.49, 40.42], [1.6, 2.11, 40.28], [3.37, 7.04, 39.87], [1.6, 0.11, 39.08], [3.37, 5.06, 38.75], [1.6, 3.67, 38.56], [3.37, 1.78, 38.49], [1.6, 6.33, 38.08], [3.37, 16.65, 37.83], [1.61, 1.83, 37.14], [3.38, 3.61, 36.84], [1.6, 16.69, 36.41], [3.38, 6.37, 36.33], [1.61, 4.92, 36.23], [3.38, 1.21, 35.91], [1.62, 2.92, 35.14], [3.36, 16.4, 34.62], [1.62, 6.47, 34.55], [3.39, 4.57, 34.56], [1.62, 0.6, 34.27], [3.4, 2.34, 33.84], [1.63, 4.72, 32.99], [3.41, 6.27, 32.81], [1.63, 2.18, 32.46], [3.43, 0.42, 32.63], [1.65, 6.94, 31.6], [3.4, 3.81, 32.03]], "relaxed_positions_A": [[1.77, 17.0, 7.78], [1.77, 3.54, 7.49], [3.54, 2.88, 8.42], [3.54, 0.72, 8.51], [3.54, 17.16, 10.61], [3.54, 3.56, 10.54], [1.77, 2.89, 11.56], [1.77, 0.71, 11.57], [1.77, 0.01, 13.61], [1.77, 3.57, 13.61], [0.0, 2.87, 14.63], [0.0, 0.7, 14.63], [3.54, 0.01, 16.68], [3.54, 3.57, 16.68], [1.77, 2.87, 17.7], [1.77, 0.7, 17.7], [1.77, 0.01, 19.74], [1.77, 3.57, 19.74], [0.0, 2.87, 20.77], [0.0, 0.7, 20.77], [3.54, 0.01, 22.81], [3.54, 3.57, 22.81], [1.77, 2.87, 23.83], [1.77, 0.7, 23.83], [1.76, 0.02, 25.85], [1.75, 3.56, 25.88], [3.52, 2.89, 26.91], [3.53, 0.71, 26.86], [3.49, 17.03, 28.81], [3.48, 3.6, 28.96], [1.7, 2.88, 30.05], [1.72, 0.55, 29.81], [1.77, 5.55, 7.78], [1.77, 9.26, 7.49], [3.54, 8.6, 8.42], [3.54, 6.45, 8.51], [3.54, 5.71, 10.61], [3.54, 9.28, 10.54], [1.77, 8.61, 11.56], [1.77, 6.44, 11.57], [1.77, 5.73, 13.61], [1.77, 9.29, 13.61], [0.0, 8.6, 14.63], [0.0, 6.43, 14.63], [3.54, 5.73, 16.68], [3.54, 9.29, 16.68], [1.77, 8.6, 17.7], [1.77, 6.43, 17.7], [1.77, 5.73, 19.74], [1.77, 9.29, 19.74], [0.0, 8.6, 20.77], [0.0, 6.43, 20.77], [3.54, 5.73, 22.81], [3.54, 9.29, 22.81], [1.77, 8.6, 23.83], [1.77, 6.43, 23.83], [1.75, 5.73, 25.89], [1.79, 9.28, 25.86], [0.02, 8.59, 26.87], [3.52, 6.42, 26.93], [3.47, 5.79, 29.0], [0.06, 9.43, 28.83], [1.82, 8.99, 29.96], [1.7, 6.65, 29.9], [1.77, 11.27, 7.78], [1.77, 14.98, 7.49], [3.54, 14.33, 8.42], [3.54, 12.17, 8.51], [3.54, 11.44, 10.61], [3.54, 15.0, 10.54], [1.77, 14.33, 11.56], [1.77, 12.16, 11.57], [1.77, 11.46, 13.61], [1.77, 15.01, 13.61], [0.0, 14.32, 14.63], [0.0, 12.15, 14.63], [3.54, 11.46, 16.68], [3.54, 15.01, 16.68], [1.77, 14.32, 17.7], [1.77, 12.15, 17.7], [1.77, 11.46, 19.74], [1.77, 15.01, 19.74], [0.0, 14.32, 20.77], [0.0, 12.15, 20.77], [3.54, 11.46, 22.81], [3.54, 15.01, 22.81], [1.77, 14.32, 23.83], [1.77, 12.15, 23.83], [1.81, 11.44, 25.88], [1.8, 15.02, 25.88], [0.03, 14.3, 26.88], [0.04, 12.15, 26.92], [0.11, 11.57, 28.99], [0.06, 14.86, 28.96], [1.83, 14.33, 30.15], [1.92, 11.99, 30.26], [1.59, 14.64, 42.96], [3.36, 10.79, 42.76], [1.59, 9.53, 42.55], [3.36, 16.29, 42.66], [1.59, 12.08, 42.27], [3.36, 13.63, 42.15], [1.59, 16.2, 41.27], [3.36, 9.31, 40.8], [1.59, 13.9, 40.51], [3.36, 12.02, 40.47], [1.59, 10.63, 40.33], [3.36, 15.57, 39.92], [1.59, 8.63, 39.13], [3.37, 13.58, 38.8], [1.59, 12.19, 38.6], [3.36, 10.31, 38.54], [1.59, 14.85, 38.13], [3.36, 8.01, 37.88], [1.59, 10.59, 36.95], [3.36, 12.23, 36.82], [1.59, 8.3, 36.4], [3.35, 14.82, 36.36], [1.57, 13.43, 36.03], [3.35, 9.94, 35.62], [1.56, 11.5, 34.76], [3.38, 7.89, 34.6], [1.56, 15.09, 34.49], [3.3, 13.17, 34.34], [1.6, 9.17, 33.87], [3.34, 10.76, 33.38], [1.46, 13.56, 32.88], [3.17, 15.15, 32.42], [1.57, 10.83, 31.88], [3.39, 8.64, 32.19], [1.67, 17.13, 31.46], [3.19, 12.6, 31.88], [1.59, 6.05, 42.96], [3.36, 2.21, 42.76], [1.59, 0.94, 42.55], [3.36, 7.71, 42.66], [1.59, 3.5, 42.27], [3.36, 5.05, 42.15], [1.59, 7.61, 41.27], [3.36, 0.72, 40.8], [1.59, 5.32, 40.51], [3.36, 3.44, 40.47], [1.59, 2.05, 40.33], [3.36, 6.98, 39.92], [1.59, 0.05, 39.13], [3.37, 5.0, 38.8], [1.59, 3.61, 38.6], [3.36, 1.73, 38.54], [1.59, 6.27, 38.13], [3.36, 16.59, 37.88], [1.6, 1.86, 37.14], [3.37, 3.63, 36.88], [1.6, 16.71, 36.47], [3.38, 6.35, 36.35], [1.61, 4.92, 36.19], [3.37, 1.21, 35.94], [1.61, 2.91, 35.13], [3.35, 16.39, 34.65], [1.62, 6.5, 34.56], [3.39, 4.55, 34.54], [1.61, 0.58, 34.29], [3.39, 2.29, 33.85], [1.63, 4.75, 32.99], [3.41, 6.3, 32.83], [1.63, 2.17, 32.47], [3.43, 0.38, 32.63], [1.64, 6.95, 31.61], [3.4, 3.8, 32.07]], "largest_force_eV_per_A": 0.016}, "notes_on_the_results": {"warnings": ["r²SCAN all but closes InN's gap, so its edges are less sure.", "The Fermi level has reached r²SCAN's own conduction band, whose carriers hold it back, so the barriers are less sure. The edges are read just behind the relaxed atoms.", "A negative barrier's size isn't reliable, since the edges were corrected after the charge had settled, and the k-mesh misses the band's extremum. It means that there is little or no barrier, and that the other is about the gap."]}, "run_times": ["structure search with the learned potential PET-MAD and D3 (168 atoms): 432 s on 16 vCPUs (AMD EPYC).", "r²SCAN+rVV10 potentials and edges of a bulk crystal in our DFT code (4 atoms): 4 s on 16 vCPUs (AMD EPYC).", "HSE06 band edges of a bulk crystal in our DFT code (4 atoms): 6 s on 16 vCPUs (AMD EPYC).", "r²SCAN+rVV10 relaxation of a slab in our DFT code, 7 runs (72 to 168 atoms): 122 to 2,595 s each on 16 vCPUs (AMD EPYC, Intel Xeon).", "r²SCAN+rVV10 single point of a slab in our DFT code, 3 runs (168 atoms): 269 to 457 s each on 60 vCPUs (AMD EPYC).", "r²SCAN+rVV10 single point of a slab in our DFT code, 4 runs (72 to 96 atoms): 73 to 196 s each on 16 vCPUs (AMD EPYC, Intel Xeon)."]}